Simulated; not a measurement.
{"series": "Be in conducting borides, oxides and phosphides, between the sites", "what_changes": "the host", "about": "These values are gathered from the members' own records, and the series may have further members that aren't given here. A pair of members is compared in the methods that have both. The methods disagree on it if two put it in opposite orders, each by more than any stated margin, and it's otherwise too close to tell if one is within that margin. Signs are counted likewise. A percentage is null where the mean size is within the margin. Agreement between methods doesn't show that they're right.", "quantities": [{"quantity": "the solution energy from the guest's element, in eV", "methods_and_checks": [{"for": ["TiB₂", "ZrB₂", "NbB₂", "MoP", "HfB₂", "TaB₂", "IrO₂"], "about": "Calculated in the DFT code at 0 K, at r²SCAN's structures, which began from a learned potential's search. The other methods are single points. These solution energies haven't been checked against measurements."}, {"for": ["RuO₂"], "about": "The other methods are single points. These solution energies haven't been checked against measurements."}], "members": [{"member": "TiB₂", "note": "In its lowest form the guest has taken a host atom's site, and pushed that atom out. Its own record lists a doubt.", "r²SCAN": 6.15, "PBEsol": 6.05, "RPBE": 5.87, "optB86b-vdW": 5.94}, {"member": "ZrB₂", "note": "In its lowest form the guest has taken a host atom's site, and pushed that atom out. Its own record lists a doubt.", "r²SCAN": 5.78, "PBEsol": 5.84, "RPBE": 5.55, "optB86b-vdW": 5.67}, {"member": "NbB₂", "note": "In its lowest form the guest has taken a host atom's site, and pushed that atom out. Its own record lists a doubt.", "r²SCAN": 5.02, "PBEsol": 5.19, "RPBE": 4.85, "optB86b-vdW": 4.92}, {"member": "MoP", "r²SCAN": 1.25, "PBEsol": 1.27, "RPBE": 1.23, "optB86b-vdW": 1.27}, {"member": "RuO₂"}, {"member": "HfB₂", "note": "In its lowest form the guest has taken a host atom's site, and pushed that atom out. Its own record lists a doubt.", "r²SCAN": 6.44, "PBEsol": 6.5, "RPBE": 6.05, "optB86b-vdW": 6.22}, {"member": "TaB₂", "note": "In its lowest form the guest has taken a host atom's site, and pushed that atom out. Its own record lists a doubt.", "r²SCAN": 4.78, "PBEsol": 4.98, "RPBE": 4.53, "optB86b-vdW": 4.68}, {"member": "IrO₂", "r²SCAN": -2.05, "PBEsol": -1.54, "RPBE": -1.65, "optB86b-vdW": -1.75}]}, {"quantity": "the migration barrier as an interstitial, along the easiest direction, in eV", "methods_and_checks": [{"for": ["TiB₂", "ZrB₂", "NbB₂", "MoP", "HfB₂", "TaB₂", "IrO₂"], "about": "Calculated in the DFT code at 0 K, at r²SCAN's structures, which began from a learned potential's search. The other methods are single points. Interstitials' barriers in compounds haven't been checked against measurements."}, {"for": ["RuO₂"], "about": "The other methods are single points. Interstitials' barriers in compounds haven't been checked against measurements."}], "members": [{"member": "TiB₂", "note": "In its lowest form the guest has taken a host atom's site, and pushed that atom out. Its own record lists a doubt.", "r²SCAN": 0.57, "PBEsol": 0.4, "RPBE": 0.51, "optB86b-vdW": 0.44}, {"member": "ZrB₂", "note": "In its lowest form the guest has taken a host atom's site, and pushed that atom out. Its own record lists a doubt.", "r²SCAN": 1.52, "PBEsol": 1.2, "RPBE": 1.46, "optB86b-vdW": 1.34}, {"member": "NbB₂", "note": "In its lowest form the guest has taken a host atom's site, and pushed that atom out. Its own record lists a doubt.", "r²SCAN": 1.63, "PBEsol": 1.39, "RPBE": 1.55, "optB86b-vdW": 1.5}, {"member": "MoP", "r²SCAN": 2.08, "PBEsol": 1.95, "RPBE": 1.86, "optB86b-vdW": 1.89}, {"member": "RuO₂"}, {"member": "HfB₂", "note": "In its lowest form the guest has taken a host atom's site, and pushed that atom out. Its own record lists a doubt.", "r²SCAN": 1.54, "PBEsol": 1.2, "RPBE": 1.61, "optB86b-vdW": 1.43}, {"member": "TaB₂", "note": "In its lowest form the guest has taken a host atom's site, and pushed that atom out. Its own record lists a doubt.", "r²SCAN": 2.24, "PBEsol": 1.98, "RPBE": 2.18, "optB86b-vdW": 2.1}, {"member": "IrO₂", "r²SCAN": 1.0, "PBEsol": 0.93, "RPBE": 0.91, "optB86b-vdW": 0.95}]}]}